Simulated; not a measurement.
{"material": "P6₃mc MoN(10-10) on Pm-3m KZnF₃(100)", "family": "metals on semiconductors and insulators", "design": {"substrate": "KZnF3", "film": "MoN", "fit": 1}, "method": "One abrupt interface between two stoichiometric slabs in vacuum, at 0 K, with the film strained to the substrate. Indices are on the axes of each space group's standard setting. Each crystal was relaxed beforehand in r²SCAN+rVV10 in VASP. The learned potential PET-MAD ranked its faces and endings, and with D3 chose the arrangement, and but for magnetic metals and some other magnets set the film's thinning and inner displacements and each slab's far face, which DFT holds as they are. r²SCAN+rVV10 in our DFT code (PAW, 480 eV, dipole correction) relaxed up to 6 Å on each side of the interface, and the same atoms of each slab alone, for up to three pairs of endings. The values are those of the pair with the highest work of separation less the cost of its two cuts, which is the potential's less what the bare slabs gain in DFT. That pair's bare film is then compared, by its shape, with a table, made once beforehand, of the substrates that this library's calculations relaxed for the same cut of its face. Here the most like of them lies clearly above the lowest in a cell that tiles this one, of those with no more paired anions. So the film is also started from that lowest slab, strained to fit, and relaxed and run in the same way as the search's. It ends 0.14 J/m² lower, so the work of separation, the film's bare levels and the dipole are that film's. Band edges are those of the unstrained bulk crystals in HSE06, plus any spin–orbit shift, lined up by the atoms' potentials in each slab's middle, and followed to the interface along any field there. The spin–orbit shifts of KZnF₃ are from r²SCAN in VASP.", "check_against_measurements": {"summary": "The barriers were compared with published measurements on 249 pairs, whatever face was measured and with a pair's two barriers related by its measured gap, and were 0.45 eV off for electrons and 0.53 for holes (root mean square), with the largest misses on wide gaps. Their differences between two substrates under one metal beat predicting none, though for electrons only narrowly without the gaps of over 5 eV, but those between two metals on one substrate didn't: they were 0.44 eV off against 0.38, though 70% of those measured at 0.2 eV or more had the right sign. The works were compared with those of 62 pairs, mostly from liquid drops on ceramics or glass and then raised by 28% (the median by which the solid metals' calculated surface energies exceed their liquids' measured surface tensions), and were 0.76 J/m² too high on average, most of all on nitrides, SiC and diamond, and their differences were worse than predicting none (1.04 against 0.54 J/m²). The dipole is unchecked. Where two metals' barriers were calculated to differ by 0.65 eV or more, the measured difference was typically a third of that, so a ranking of metals is the calculation's, and may not hold in real contacts. The 25 electron barriers that were calculated at 0.6 eV or less, with 1.5 eV or more for holes, were 0.5 eV too low on average. About a fifth of the library was added after this comparison: most of its magnets, ordered alloys and semimetals, every crystal of over 24 atoms, and those with Pr, Nd or a noble gas. Eleven electron barriers with those metals, seven of them Cr's, were then 0.77 eV off, or 0.43 without Cr on BN, which was 2.2 eV too low. Three more were stopped unfinished.", "properties": {"electron barrier": {"bar": "missed, with an error in a change of substrate of 0.63 eV, against a bar of 0.40 and 1.31 for predicting no change", "least_change_taken_as_resolved": "0.65 eV"}, "hole barrier": {"bar": "missed, with an error in a change of substrate of 0.80 eV, against a bar of 0.40 and 1.71 for predicting no change", "least_change_taken_as_resolved": "0.8 eV"}}, "failed": {"a barrier's change between two metals on one substrate": "an error of 0.44 eV, against a bar of 0.40 and 0.38 for predicting no change", "work of separation": "an error in a change of 1.04 J/m², against a bar of 0.45 and 0.54 for predicting no change"}}, "known_limit": "Against measurements of liquid metals on crystals with a gap, this method's works of separation did worse than predicting no change. They are those of ideal, clean faces, and can be many times the measured ones, above all on diamond, SiC and nitrides.", "warnings": ["Nothing tests how far the two crystals would react in time, or whether this interface could be grown. Other faces, endings or oxygen contents can give very different values."], "caution": "Some of these results are doubtful; see the notes after them.", "substrate": {"formula": "KZnF3", "space_group": "Pm-3m", "lattice_lengths_A": [4.034, 4.034, 4.034], "face": "(100)", "cells_in_the_ending": 1, "outer_planes_before_relaxing": "ZnF₂, KF at 2.0 Å", "on_the_relaxed_bare_face": "each element's outermost atom lies at a depth of 0.0 Å for F, 0.1 Å for Zn and 2.0 Å for K", "hse06_gap_eV": 6.38, "r2scan_rvv10_gap_without_spin_orbit_coupling_eV": 4.61, "spin_orbit_coupling_included": true, "bare_ionisation_energy_eV": 8.44, "bare_electron_affinity_eV": 2.06}, "film": {"formula": "MoN", "space_group": "P6_3mc", "lattice_lengths_A": [5.733, 5.733, 5.637], "face": "(10-10)", "cells_in_the_ending": 1, "outer_planes_before_relaxing": "N₂, Mo₄ at 0.8 Å, N₂ at 1.7 Å, N₂ at 2.5 Å", "on_the_relaxed_bare_face": "each element's outermost atom lies at a depth of 0.0 Å for N and 0.8 Å for Mo", "note": "The lattice lengths are the unstrained crystal's, and the bare levels the strained film's.", "bare_work_function_eV": 4.72}, "fit": "1 cell of MoN(10-10) on 2 of KZnF₃(100), with [1-210] along [011], in 32.6 Å² and 98 atoms; the film is strained by +1.2% and −0.5% in the plane and +0.1% along its normal", "values": {"electron_barrier_eV": 1.55, "hole_barrier_eV": 4.82, "work_of_separation_J_per_m2": 1.53, "shortest_distance_across_A": 1.92, "interface_dipole_eV": 1.11}, "standard_errors": {"electron_barrier_eV": 0.01, "hole_barrier_eV": 0.01, "interface_dipole_eV": 0.01}, "definitions": {"electron_barrier_eV": "The substrate's conduction edge less the Fermi level.", "hole_barrier_eV": "The Fermi level less the substrate's valence edge.", "work_of_separation_J_per_m2": "The energy to part the interface into two relaxed slabs, with the film still strained.", "shortest_distance_across_A": "The shortest distance between an atom of the substrate and one of the film.", "interface_dipole_eV": "How far joining raises the film's levels against the substrate's, from where a common vacuum level puts them.", "standard_errors": "Rough allowances for tied endings or joined cells, a field in a slab, charge in r²SCAN's bands or a semimetal's gap on the k-mesh. They aren't statistical, and leave out the method's own error."}, "search": ["the learned potential PET-MAD, with D3's dispersion, relaxed 32 placings of 4 pairs of endings, and has a work of separation of 1.64 J/m² for this one, against its own bare slabs", "KZnF₃ ends, before relaxing and in one cell of its face, in ZnF₂, KF at 2.0 Å", "MoN ends, before relaxing and in one cell of its face, in N₂, Mo₄ at 0.8 Å, N₂ at 1.7 Å, N₂ at 2.5 Å"], "other_endings": ["with MoN ending in another arrangement of the same planes, the search's own cells rank 0.02 J/m² behind in the same DFT, and that pair was taken no further", "with KZnF₃ ending in KF, ZnF₂ at 2.0 Å and MoN ending in another arrangement of the same planes, the search's own cells rank 1.19 J/m² behind in the same DFT, and that pair was taken no further", "another pair of endings ties with the first, in this ranking or in the potential's alone, so its values could have come first"], "bonding": "shortest distance across 1.92 Å (N–Zn, the film's atom first); contacts within 1.17 times their covalent radii and 0.7 Å of both atoms' shortest: N–Zn 6.1 per nm² at 1.92–2.13 Å, Mo–F 12.3 per nm² at 2.29–2.33 Å", "structure": {"cell_A": [[4.034, 4.034, 0.0], [-4.034, 4.034, 0.0], [0.0, 0.0, 48.0]], "symbols": "K F Zn F F K F Zn F F K F Zn F F K F Zn F F K F Zn F F K F Zn F F K F Zn F F K F Zn F F K F Zn F F K F Zn F F N N Mo Mo Mo Mo N N N N Mo Mo Mo Mo N N N N Mo Mo Mo Mo N N N N Mo Mo Mo Mo N N N N Mo Mo Mo Mo N N N N Mo Mo Mo Mo N N", "substrate_atoms": 50, "positions_from_the_learned_potential_A": [[4.03, 4.03, 7.32], [2.01, 2.02, 7.16], [2.01, 2.02, 9.15], [-0.0, 2.01, 9.19], [-2.02, 4.03, 9.19], [-0.0, 8.06, 11.21], [-2.02, 6.05, 11.18], [2.02, 2.02, 13.19], [0.0, 2.02, 13.19], [-2.02, 4.03, 13.19], [0.0, 0.0, 15.21], [2.02, 2.02, 15.21], [2.02, 2.02, 17.23], [0.0, 2.02, 17.23], [-2.02, 4.03, 17.23], [0.0, 0.0, 19.25], [2.02, 2.02, 19.25], [2.01, 2.03, 21.24], [0.01, 2.02, 21.2], [-2.02, 4.05, 21.33], [4.01, 4.06, 23.05], [1.75, 2.29, 23.42], [-1.8, 5.84, 25.24], [-0.35, 2.32, 26.2], [-2.03, 4.03, 24.58], [-0.0, 4.03, 7.32], [2.01, 6.05, 7.16], [2.01, 6.05, 9.15], [-0.0, 6.05, 9.19], [2.01, 4.03, 9.19], [-0.0, 4.03, 11.21], [2.02, 6.05, 11.18], [-2.02, 2.02, 13.19], [0.0, 6.05, 13.19], [2.02, 4.03, 13.19], [0.0, 4.03, 15.21], [-2.02, 2.02, 15.21], [-2.02, 2.02, 17.23], [0.0, 6.05, 17.23], [2.02, 4.03, 17.23], [0.0, 4.03, 19.25], [-2.02, 2.02, 19.25], [-2.01, 2.01, 21.27], [-0.01, 6.05, 21.33], [2.01, 4.03, 21.2], [0.01, 4.02, 23.07], [-1.78, 1.79, 23.33], [-2.25, 2.26, 25.31], [0.0, 6.07, 24.58], [1.68, 4.39, 26.2], [1.73, 4.32, 40.83], [-0.32, 2.33, 40.84], [-0.38, 0.44, 40.09], [1.58, 2.4, 40.09], [-0.26, 4.32, 40.07], [1.73, 6.31, 40.07], [-0.33, 6.38, 39.65], [-2.33, 4.34, 39.63], [2.71, 5.35, 38.54], [0.7, 3.33, 38.53], [0.66, 5.39, 37.84], [-1.35, 3.37, 37.83], [0.69, 1.3, 37.71], [2.72, 3.34, 37.7], [0.73, 7.34, 36.92], [-1.3, 5.32, 36.93], [-0.35, 2.36, 36.12], [1.61, 4.43, 36.12], [1.72, 2.39, 35.4], [3.66, 4.33, 35.38], [-2.31, 2.39, 35.13], [-0.38, 4.33, 35.15], [-2.43, 4.45, 34.42], [-0.38, 6.41, 34.43], [0.74, 3.28, 33.63], [2.75, 5.3, 33.61], [-1.31, 3.35, 32.91], [0.65, 5.33, 32.91], [2.67, 3.32, 32.65], [0.71, 1.33, 32.65], [-1.28, 5.3, 31.94], [0.71, 7.33, 31.95], [1.64, 4.39, 31.13], [-0.42, 2.42, 31.13], [-0.32, 0.37, 30.33], [1.64, 2.31, 30.39], [-0.28, 4.37, 30.2], [1.64, 6.33, 30.21], [-0.39, 6.41, 29.51], [-2.35, 4.36, 29.52], [2.66, 5.39, 28.6], [0.76, 3.27, 28.61], [0.58, 5.33, 27.96], [-1.3, 3.44, 27.97], [0.64, 1.15, 27.9], [2.87, 3.4, 27.88], [0.8, 7.27, 27.11], [-1.45, 5.47, 27.11]], "relaxed_positions_A": [[4.03, 4.03, 7.32], [2.01, 2.02, 7.16], [2.01, 2.02, 9.15], [-0.0, 2.01, 9.19], [-2.02, 4.03, 9.19], [-0.0, 8.06, 11.21], [-2.02, 6.05, 11.18], [2.02, 2.02, 13.19], [0.0, 2.02, 13.19], [-2.02, 4.03, 13.19], [0.0, 0.0, 15.21], [2.02, 2.02, 15.21], [2.02, 2.02, 17.23], [0.0, 2.02, 17.23], [-2.02, 4.03, 17.23], [0.0, 0.0, 19.25], [2.02, 2.02, 19.25], [2.01, 2.03, 21.28], [0.01, 2.02, 21.15], [-2.02, 4.05, 21.29], [3.99, 4.08, 23.05], [1.75, 2.27, 23.37], [-1.76, 5.79, 25.25], [-0.36, 2.3, 26.16], [-2.02, 4.03, 24.49], [-0.0, 4.03, 7.32], [2.01, 6.05, 7.16], [2.01, 6.05, 9.15], [-0.0, 6.05, 9.19], [2.01, 4.03, 9.19], [-0.0, 4.03, 11.21], [2.02, 6.05, 11.18], [-2.02, 2.02, 13.19], [0.0, 6.05, 13.19], [2.02, 4.03, 13.19], [0.0, 4.03, 15.21], [-2.02, 2.02, 15.21], [-2.02, 2.02, 17.23], [0.0, 6.05, 17.23], [2.02, 4.03, 17.23], [0.0, 4.03, 19.25], [-2.02, 2.02, 19.25], [-2.01, 2.01, 21.29], [-0.01, 6.06, 21.29], [2.01, 4.03, 21.15], [0.03, 4.01, 23.06], [-1.8, 1.79, 23.28], [-2.34, 2.33, 25.36], [-0.0, 6.06, 24.49], [1.7, 4.4, 26.15], [1.73, 4.33, 40.82], [-0.32, 2.35, 40.83], [-0.37, 0.45, 40.08], [1.59, 2.41, 40.08], [-0.26, 4.34, 40.06], [1.73, 6.33, 40.06], [-0.33, 6.4, 39.64], [-2.32, 4.36, 39.62], [2.71, 5.37, 38.52], [0.7, 3.35, 38.52], [0.66, 5.41, 37.83], [-1.35, 3.39, 37.82], [0.69, 1.32, 37.69], [2.72, 3.36, 37.69], [0.73, 7.36, 36.91], [-1.29, 5.34, 36.92], [-0.35, 2.38, 36.1], [1.62, 4.45, 36.11], [1.73, 2.41, 35.39], [3.66, 4.35, 35.37], [-2.31, 2.41, 35.12], [-0.37, 4.35, 35.14], [-2.42, 4.47, 34.41], [-0.37, 6.43, 34.42], [0.74, 3.3, 33.62], [2.75, 5.31, 33.59], [-1.3, 3.36, 32.9], [0.66, 5.35, 32.9], [2.68, 3.33, 32.64], [0.71, 1.35, 32.64], [-1.28, 5.31, 31.9], [0.72, 7.35, 31.95], [1.65, 4.38, 31.13], [-0.4, 2.42, 31.12], [-0.28, 0.35, 30.33], [1.64, 2.28, 30.29], [-0.26, 4.38, 30.19], [1.66, 6.3, 30.19], [-0.37, 6.4, 29.46], [-2.34, 4.34, 29.48], [2.66, 5.39, 28.56], [0.76, 3.27, 28.52], [0.61, 5.33, 27.96], [-1.3, 3.41, 27.98], [0.63, 1.18, 27.9], [2.85, 3.4, 27.89], [0.78, 7.27, 27.06], [-1.41, 5.43, 27.1]], "largest_force_eV_per_A": 0.036}, "notes_on_the_results": {"warnings": ["The crystals have begun to react or mix, and the values include that. These atoms have lost at least half of their shortest bonds to their own crystal, and are bonded to the other: 2 F of KZnF₃ (from Zn to Mo).", "Alone, the slab of MoN has rearranged, moving an atom of N by 1.3 Å. Its bare levels are that slab's, and the work is measured against it.", "The joined cell is the search's own, and wasn't started again from the lower bare film, so it may not be the lowest. A lower one would have a higher work, and could have another line-up and dipole.", "The comparison with measurements had each search's own bare slabs and joined cell, so it doesn't test a work that is found this way."]}, "run_times": ["structure search with the learned potential PET-MAD and D3 (98 atoms): 192 s on 16 vCPUs (Intel Xeon).", "r²SCAN+rVV10 potentials and edges of a bulk crystal in our DFT code (5 atoms): 6 s on 16 vCPUs (AMD EPYC).", "HSE06 band edges of a bulk crystal in our DFT code (5 atoms): 7 s on 16 vCPUs (AMD EPYC).", "r²SCAN+rVV10 relaxation of a slab in our DFT code, 7 runs (48 to 98 atoms): 20 to 450 s each on 16 vCPUs (AMD EPYC, Intel Xeon).", "r²SCAN+rVV10 single point of a slab in our DFT code, 7 runs (48 to 98 atoms): 33 to 365 s each on 16 vCPUs (AMD EPYC, Intel Xeon).", "r²SCAN+rVV10 relaxation of the film that starts from the table's slab in our DFT code (48 atoms): 183 s on 16 vCPUs (Intel Xeon).", "r²SCAN+rVV10 single point of the film that starts from the table's slab in our DFT code (48 atoms): 61 s on 16 vCPUs (Intel Xeon).", "HSE06 band edges of KZnF₃, at listed points and over the zone, in our DFT code (5 atoms): 7 s on 16 vCPUs (AMD EPYC)."]}